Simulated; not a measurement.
{"formula": "Ca3Sb2", "space_group": "P-3m1", "property": "orbital make-up of the electronic states", "method": {"name": "r²SCAN+rVV10, with Löwdin's projections of the states", "program": "our DFT code", "known_error": "In our tests on 61 crystals, our DFT code and VASP agreed within 0.05 eV on a centre and 1 point on a share nine times in ten, but another choice of orbitals often changes a share by 10 to 60% of itself, and typically moves a centre by 0.1 eV, or by 0.3 for an early metal's d and 0.7 for a metal's p."}, "notes": ["Our DFT code projects the states on free atoms' orbitals, made orthogonal by Löwdin's method, and our own script averages over energy, so counts and shares are approximate.", "A shell's centre is the mean energy of the middle 80% of its filled states, over all its element's atoms, and its marks are the means around their 10% and 90% points. Its count includes its share of the bonds, so a formally empty shell has one too.", "Energies are from the valence-band top, and states are counted down to −17 eV. A shell may have gaps between its marks, so its centre is a mean and needn't be a level. Weight in a distant band can pull a mark far out, and the centre too.", "The shares of the highest filled and the lowest empty state are means over any states that are degenerate with them. Those within 0.3 eV can differ, since a flatter band nearby can outweigh that state.", "The rest of the states lies in shells that aren't named, such as most elements' outer s, or in no orbital, as between the atoms. Most metals' empty p shells aren't projected on, so their neighbours' counts and shares take in part of that weight.", "The empty d shell of Ca is projected on for the shares, and not for the counts.", "The d shell of Ca is wide enough to take in part of the neighbours' states, so its weight in the filled states can be too high.", "These states are calculated without spin–orbit coupling, which would split Sb 5p.", "The remaining notes are on the crystal's structure and ground state.", "Without spin–orbit coupling, a narrow gap in r²SCAN+rVV10 of a compound of Sb, Te, Hg or Tl can be too wide as well as too narrow."], "caution": "The crystal's structure or ground state is in some doubt; see the notes after the results.", "structure": {"cell": {"a": 5.123, "c": 7.342}, "sites": [["Ca", "1a", 0, 0, 0], ["Ca", "2d", "1/3", "2/3", 0.337], ["Sb", "2d", "1/3", "2/3", 0.7779]], "relaxed_in": "r²SCAN+rVV10", "starting_structure": "a guess, made by putting other elements into another crystal's structure, and relaxing or resizing it with learned potentials"}, "values": {"filled_shells": {"Sb 5s": {"electrons_per_atom": 1.8, "centre_eV": -8.56, "lower_mark_eV": -8.9, "upper_mark_eV": -7.8}, "Sb 5p": {"electrons_per_atom": 5.0, "centre_eV": -1.67, "lower_mark_eV": -2.8, "upper_mark_eV": -0.8}}, "shares_within_0.3_eV_of_the_valence_band_top_percent": {"Sb 5p": 74, "Ca 3d": 20, "Sb 5s": 3, "the rest": 3}, "shares_within_0.3_eV_of_the_conduction_band_bottom_percent": {"Ca 3d": 82, "Sb 5p": 2, "the rest": 15}, "shares_of_the_highest_filled_state_percent": {"Sb 5p": 79, "Ca 3d": 16, "Sb 5s": 4, "the rest": 1}, "shares_of_the_lowest_empty_state_percent": {"Ca 3d": 88, "the rest": 11}}, "ground_state": {"method": "r²SCAN+rVV10", "program": "our DFT code", "energy_above_hull_meV_per_atom": 31, "magnetic_order": "none"}, "notes_on_the_results": {"notes": ["The remaining notes are on the crystal's structure and ground state.", "Another structure of this formula, one built by analogy with a form of Ca₂CdSb₂, in space group Pnma, lies 28 meV per atom below the crystal."]}, "run_times": {"this_property": ["Our DFT code, r²SCAN+rVV10 single point with density of states, 2 runs (5 atoms, 144 k-points, 1,352-point k-mesh for the density of states): 8 to 9 s each on 16 vCPUs (AMD EPYC).", "Of these, the runs added for the analysis of the shells (methods run: r²SCAN+rVV10) used 2.4 vCPU-minutes.", "Of these, the runs added for the analysis of the band edges (methods run: r²SCAN+rVV10) used 2.1 vCPU-minutes.", "A calculation may also rest on runs that weren't added for it."]}}